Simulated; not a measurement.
{"material": "P6₃/m Si₃N₄(0001) on Fm-3m CaF₂(111)", "family": "junctions of semiconductors and insulators", "design": {"substrate": "CaF2", "film": "Si3N4", "fit": 1}, "method": "One abrupt interface between two stoichiometric slabs in vacuum, at 0 K, with the film strained to the substrate. Each crystal was relaxed beforehand in r²SCAN+rVV10 in VASP. The learned potential PET-MAD ranked its faces and endings, and with D3 chose the arrangement, and but for a ferromagnet set the film's thinning and inner displacements and each slab's far face, which DFT holds as they are. r²SCAN+rVV10 in our DFT code (PAW, 480 eV, dipole correction) relaxed up to 6 Å on each side of the interface, and the same atoms of each slab alone, for up to three pairs of endings. The values are those of the pair with the highest work of separation less what its two cuts cost in the potential. Band edges are those of the unstrained bulk crystals in HSE06, plus any spin–orbit shift from r²SCAN in VASP, lined up by the atoms' potentials in each slab's middle, and followed to the interface along any field there.", "check_against_measurements": {"summary": "The valence offsets were compared with published measurements on 103 pairs, whatever face was measured, and the conduction offsets on 40, many of them derived from measured gaps. They were 0.91 and 0.93 eV off (root mean square). Half of the valence offsets were within 0.38 eV, but 19 missed by over 1 eV, and the worst by 3.9 eV. Sorted afterwards, those with a face that is said to be made neutral by a partly filled plane, or with a warning of a field, did no better than predicting no change, and those with a gap of over 6 eV were about 1.2 eV off. The work and the dipole are unchecked. About a fifth of the library was added after this comparison: most of its magnets, ordered alloys and semimetals, every crystal of over 24 atoms, and those with Pr, Nd or a noble gas.", "properties": {"valence offset": {"bar": "missed, with a mean error in a change of 0.92 eV, against a bar of 0.35 and 1.76 for predicting no change", "least_change_taken_as_resolved": "0.95 eV"}, "conduction offset": {"bar": "missed, with a mean error in a change of 0.70 eV, against a bar of 0.35 and 1.42 for predicting no change", "least_change_taken_as_resolved": "0.95 eV"}}}, "known_limit": "Our DFT code often warns that a k-mesh, which is shifted off Γ, lacks the crystal's symmetry. For 107 bulk crystals with that warning, the HSE06 gaps were within 0.1 eV of VASP's. Its effect on the slabs is untested.", "warnings": ["Nothing tests whether the two crystals would react, or whether this interface could be grown. Other faces, endings or oxygen contents can give very different values."], "substrate": {"formula": "CaF2", "space_group": "Fm-3m", "lattice_lengths_A": [5.427, 5.427, 5.427], "face": "(111)", "cells_in_the_ending": 1, "outer_planes_before_relaxing": "F, Ca at 0.8 Å, F at 1.6 Å", "hse06_gap_eV": 9.49, "spin_orbit_coupling_included": false, "bare_ionisation_energy_eV": 9.66, "bare_electron_affinity_eV": 0.16}, "film": {"formula": "Si3N4", "space_group": "P6_3/m", "lattice_lengths_A": [7.597, 7.597, 2.903], "face": "(0001)", "cells_in_the_ending": 1, "outer_planes_before_relaxing": "Si₃N₄, Si₃N₄ at 1.5 Å, Si₃N₄ at 2.9 Å", "hse06_gap_eV": 5.79, "spin_orbit_coupling_included": false, "bare_ionisation_energy_eV": 6.87, "bare_electron_affinity_eV": 1.08}, "fit": "1 cell of Si₃N₄(0001) on 4 of CaF₂(111), with [2-1-10] along [10-1], in 51.0 Å² and 163 atoms; the film is strained by +1.0% and +1.0% in the plane and −0.2% along its normal", "values": {"valence_offset_eV": 4.98, "conduction_offset_eV": 1.28, "work_of_separation_J_per_m2": 1.99, "shortest_distance_across_A": 1.7, "interface_dipole_eV": 2.2, "alignment": "staggered (type II), with the lower conduction edge in CaF₂ and the higher valence edge in Si₃N₄"}, "standard_errors": {}, "definitions": {"valence_offset_eV": "The film's valence edge less the substrate's.", "conduction_offset_eV": "The film's conduction edge less the substrate's.", "work_of_separation_J_per_m2": "The energy to part the interface into two relaxed slabs, with the film still strained.", "shortest_distance_across_A": "The shortest distance between an atom of the substrate and one of the film.", "interface_dipole_eV": "How far joining raises the film's levels against the substrate's, from where a common vacuum level puts them."}, "search": ["the learned potential PET-MAD, with D3's dispersion, relaxed 32 placings, and has a work of separation of 2.16 J/m² for this one", "CaF₂ ends, before relaxing and in one cell of its face, in F, Ca at 0.8 Å, F at 1.6 Å", "Si₃N₄ ends, before relaxing and in one cell of its face, in Si₃N₄, Si₃N₄ at 1.5 Å, Si₃N₄ at 2.9 Å"], "other_endings": [], "bonding": "shortest distance across 1.70 Å (Si–F, the film's atom first); contacts within 1.17 times their covalent radii and 0.7 Å of both atoms' shortest: Si–F 5.9 per nm² at 1.70 Å, N–Ca 7.8 per nm² at 2.41–2.53 Å", "structure": {"cell_A": [[7.675, 0.0, 0.0], [-3.837, 6.647, 0.0], [0.0, 0.0, 50.4]], "symbols": "F Ca F F Ca F F Ca F F Ca F F Ca F F Ca F F Ca F F Ca F F Ca F F Ca F F Ca F F Ca F F Ca F F Ca F F Ca F F Ca F F Ca F F Ca F F Ca F F Ca F F Ca F F Ca F F Ca F F Ca F Si Si Si N N N N Si Si Si N N N N Si Si Si N N N N Si Si Si N N N N Si Si Si N N N N Si Si Si N N N N Si Si Si N N N N Si Si Si N N N N Si Si Si N N N N Si Si Si N N N N Si Si Si N N N N Si Si Si N N N N Si Si Si N N N N", "substrate_atoms": 72, "positions_from_the_learned_potential_A": [[0.0, 0.0, 6.94], [1.92, 1.11, 7.75], [0.0, 2.22, 8.54], [1.92, 1.11, 10.08], [-0.0, 2.21, 10.87], [3.84, 6.64, 11.65], [0.0, 2.22, 13.23], [0.0, 0.0, 14.01], [1.92, 1.11, 14.79], [0.0, 0.0, 16.36], [1.92, 1.11, 17.14], [0.0, 2.22, 17.93], [1.92, 1.11, 19.55], [0.01, 2.22, 20.24], [3.81, 6.62, 21.17], [-0.16, 2.24, 22.59], [-0.04, 0.21, 23.52], [1.92, 1.11, 23.87], [-1.91, 3.33, 6.94], [0.0, 4.43, 7.75], [-1.91, 5.54, 8.54], [0.0, 4.43, 10.08], [-1.92, 5.54, 10.87], [5.76, 3.32, 11.65], [-1.92, 5.54, 13.23], [-1.92, 3.32, 14.01], [0.0, 4.43, 14.79], [-1.92, 3.32, 16.36], [-0.0, 4.43, 17.14], [-1.92, 5.54, 17.93], [0.02, 4.45, 19.52], [-1.92, 5.55, 20.24], [-1.92, 3.32, 20.96], [-1.86, 5.4, 22.59], [-1.92, 3.33, 23.25], [0.22, 3.73, 24.56], [3.84, 0.0, 6.94], [5.76, 1.11, 7.75], [3.84, 2.22, 8.54], [5.76, 1.11, 10.08], [3.83, 2.21, 10.87], [0.0, 6.64, 11.65], [3.84, 2.22, 13.23], [3.84, -0.0, 14.01], [5.76, 1.11, 14.79], [3.84, -0.0, 16.36], [5.76, 1.11, 17.14], [3.84, 2.22, 17.93], [5.76, 1.08, 19.52], [3.83, 2.21, 20.24], [0.04, 6.64, 21.17], [3.93, 2.34, 22.59], [-0.16, 6.51, 23.52], [5.04, 1.27, 24.56], [1.92, 3.33, 6.94], [3.84, 4.43, 7.75], [1.92, 5.54, 8.54], [3.84, 4.43, 10.08], [1.92, 5.54, 10.87], [1.92, 3.32, 11.65], [1.92, 5.54, 13.23], [1.92, 3.32, 14.01], [3.84, 4.43, 14.79], [1.92, 3.32, 16.36], [3.84, 4.43, 17.14], [1.92, 5.54, 17.93], [3.81, 4.44, 19.52], [1.92, 5.54, 20.27], [1.91, 3.36, 21.17], [1.92, 5.54, 23.04], [2.12, 3.25, 23.53], [4.34, 4.97, 24.56], [4.27, 4.12, 43.0], [-0.48, 4.21, 43.01], [5.81, 1.64, 43.0], [-1.91, 3.32, 43.46], [2.92, 3.32, 43.27], [-0.5, 5.78, 43.27], [-0.49, 0.87, 43.27], [3.32, 0.09, 41.89], [0.34, 0.4, 41.88], [2.1, 2.83, 41.88], [1.93, 1.11, 41.83], [4.71, 1.18, 41.79], [4.42, 5.3, 41.79], [0.47, 3.49, 41.79], [4.33, 4.35, 40.32], [-0.31, 4.04, 40.32], [5.58, 1.57, 40.32], [-1.91, 3.32, 40.38], [2.9, 3.36, 40.36], [-0.45, 5.78, 40.37], [7.16, 0.83, 40.37], [3.32, 0.07, 38.91], [0.33, 0.42, 38.91], [2.12, 2.83, 38.91], [1.93, 1.11, 38.91], [4.73, 1.1, 38.9], [4.35, 5.33, 38.9], [0.52, 3.54, 38.9], [4.37, 4.36, 37.46], [-0.31, 4.01, 37.46], [5.56, 1.59, 37.46], [-1.91, 3.32, 37.46], [2.95, 3.34, 37.46], [-0.49, 5.75, 37.46], [7.15, 0.88, 37.46], [3.32, 0.06, 36.02], [0.32, 0.42, 36.01], [2.13, 2.84, 36.01], [1.92, 1.11, 36.01], [4.74, 1.08, 36.02], [4.34, 5.33, 36.01], [0.54, 3.55, 36.01], [4.37, 4.36, 34.56], [-0.31, 4.01, 34.57], [5.56, 1.59, 34.57], [-1.91, 3.32, 34.57], [2.95, 3.34, 34.57], [-0.49, 5.75, 34.57], [7.15, 0.88, 34.57], [3.32, 0.06, 33.12], [0.32, 0.42, 33.12], [2.13, 2.84, 33.12], [1.92, 1.11, 33.12], [4.74, 1.08, 33.12], [4.34, 5.33, 33.12], [0.54, 3.55, 33.12], [4.37, 4.36, 31.67], [-0.31, 4.01, 31.67], [5.56, 1.59, 31.67], [-1.91, 3.32, 31.67], [2.95, 3.34, 31.67], [-0.49, 5.75, 31.67], [7.15, 0.88, 31.67], [3.32, 0.07, 30.22], [0.33, 0.42, 30.21], [2.12, 2.83, 30.22], [1.92, 1.11, 30.24], [4.73, 1.09, 30.24], [4.34, 5.33, 30.24], [0.53, 3.55, 30.24], [4.35, 4.35, 28.8], [-0.32, 4.03, 28.8], [5.58, 1.58, 28.8], [-1.92, 3.32, 28.79], [2.93, 3.34, 28.78], [-0.48, 5.77, 28.78], [7.16, 0.86, 28.78], [3.32, 0.09, 27.27], [0.34, 0.41, 27.27], [2.11, 2.83, 27.27], [1.92, 1.11, 27.32], [4.73, 1.13, 27.36], [4.38, 5.31, 27.36], [0.49, 3.52, 27.36], [4.27, 4.22, 26.05], [-0.4, 4.17, 26.05], [5.73, 1.59, 26.05], [-1.92, 3.32, 25.84], [2.89, 3.33, 25.88], [-0.47, 5.8, 25.88], [7.18, 0.84, 25.88]], "relaxed_positions_A": [[0.0, 0.0, 6.94], [1.92, 1.11, 7.75], [0.0, 2.22, 8.54], [1.92, 1.11, 10.08], [-0.0, 2.21, 10.87], [3.84, 6.64, 11.65], [0.0, 2.22, 13.23], [0.0, 0.0, 14.01], [1.92, 1.11, 14.79], [0.0, 0.0, 16.36], [1.92, 1.11, 17.14], [0.0, 2.22, 17.93], [1.92, 1.11, 19.5], [0.01, 2.21, 20.26], [3.83, 6.61, 21.13], [-0.2, 2.21, 22.55], [-0.06, 0.23, 23.56], [1.92, 1.11, 23.71], [-1.91, 3.33, 6.94], [0.0, 4.43, 7.75], [-1.91, 5.54, 8.54], [0.0, 4.43, 10.08], [-1.92, 5.54, 10.87], [5.76, 3.32, 11.65], [-1.92, 5.54, 13.23], [-1.92, 3.32, 14.01], [0.0, 4.43, 14.79], [-1.92, 3.32, 16.36], [0.0, 4.43, 17.14], [-1.92, 5.54, 17.93], [0.03, 4.45, 19.49], [-1.92, 5.55, 20.26], [-1.92, 3.32, 20.91], [-1.81, 5.37, 22.55], [-1.92, 3.32, 23.25], [0.21, 3.76, 24.49], [3.84, 0.0, 6.94], [5.76, 1.11, 7.75], [3.84, 2.22, 8.54], [5.76, 1.11, 10.08], [3.83, 2.21, 10.87], [0.0, 6.64, 11.65], [3.84, 2.22, 13.23], [3.84, 0.0, 14.01], [5.76, 1.11, 14.79], [3.84, 0.0, 16.36], [5.76, 1.11, 17.14], [3.84, 2.22, 17.93], [5.76, 1.07, 19.49], [3.83, 2.21, 20.26], [0.03, 6.66, 21.14], [3.93, 2.39, 22.55], [-0.16, 6.48, 23.56], [5.08, 1.26, 24.49], [1.92, 3.33, 6.94], [3.84, 4.43, 7.75], [1.92, 5.54, 8.54], [3.84, 4.43, 10.08], [1.92, 5.54, 10.87], [1.92, 3.32, 11.65], [1.92, 5.54, 13.23], [1.92, 3.32, 14.01], [3.84, 4.43, 14.79], [1.92, 3.32, 16.36], [3.84, 4.43, 17.14], [1.92, 5.54, 17.93], [3.81, 4.44, 19.49], [1.92, 5.54, 20.32], [1.89, 3.34, 21.14], [1.92, 5.54, 22.92], [2.15, 3.26, 23.56], [4.32, 4.94, 24.49], [4.27, 4.12, 42.98], [-0.48, 4.21, 42.99], [5.81, 1.64, 42.98], [-1.92, 3.33, 43.44], [2.92, 3.32, 43.25], [-0.5, 5.79, 43.25], [-0.49, 0.87, 43.25], [3.32, 0.09, 41.87], [0.34, 0.41, 41.87], [2.1, 2.83, 41.87], [1.92, 1.11, 41.82], [4.71, 1.18, 41.77], [4.42, 5.3, 41.77], [0.46, 3.49, 41.77], [4.33, 4.35, 40.3], [-0.31, 4.04, 40.3], [5.58, 1.57, 40.3], [-1.92, 3.32, 40.36], [2.9, 3.36, 40.35], [-0.46, 5.78, 40.35], [7.16, 0.83, 40.35], [3.32, 0.07, 38.9], [0.33, 0.42, 38.89], [2.12, 2.84, 38.89], [1.92, 1.11, 38.89], [4.73, 1.1, 38.88], [4.35, 5.33, 38.88], [0.52, 3.54, 38.88], [4.36, 4.36, 37.44], [-0.32, 4.01, 37.44], [5.55, 1.59, 37.45], [-1.92, 3.32, 37.44], [2.95, 3.34, 37.44], [-0.49, 5.75, 37.45], [7.15, 0.88, 37.44], [3.32, 0.07, 36.0], [0.32, 0.42, 36.0], [2.12, 2.84, 36.0], [1.92, 1.11, 36.0], [4.73, 1.09, 36.0], [4.34, 5.33, 35.99], [0.53, 3.55, 36.0], [4.36, 4.36, 34.55], [-0.32, 4.01, 34.55], [5.55, 1.59, 34.55], [-1.92, 3.32, 34.55], [2.95, 3.34, 34.55], [-0.49, 5.75, 34.55], [7.15, 0.88, 34.55], [3.32, 0.07, 33.1], [0.32, 0.42, 33.1], [2.12, 2.84, 33.1], [1.92, 1.11, 33.1], [4.73, 1.09, 33.1], [4.34, 5.33, 33.1], [0.53, 3.55, 33.1], [4.36, 4.36, 31.65], [-0.32, 4.01, 31.65], [5.55, 1.59, 31.65], [-1.92, 3.32, 31.65], [2.95, 3.34, 31.65], [-0.49, 5.75, 31.65], [7.15, 0.88, 31.65], [3.32, 0.07, 30.2], [0.32, 0.42, 30.2], [2.12, 2.84, 30.2], [1.92, 1.11, 30.2], [4.73, 1.09, 30.21], [4.34, 5.33, 30.21], [0.53, 3.55, 30.21], [4.34, 4.35, 28.78], [-0.32, 4.03, 28.78], [5.57, 1.59, 28.78], [-1.92, 3.32, 28.75], [2.92, 3.34, 28.74], [-0.48, 5.77, 28.75], [7.16, 0.86, 28.75], [3.32, 0.09, 27.26], [0.34, 0.41, 27.25], [2.11, 2.83, 27.25], [1.92, 1.11, 27.27], [4.73, 1.13, 27.32], [4.37, 5.31, 27.32], [0.5, 3.53, 27.32], [4.27, 4.21, 26.02], [-0.4, 4.17, 26.02], [5.73, 1.59, 26.02], [-1.92, 3.32, 25.78], [2.89, 3.33, 25.84], [-0.48, 5.8, 25.84], [7.18, 0.84, 25.84]], "largest_force_eV_per_A": 0.077}, "run_times": ["structure search with the learned potential PET-MAD and D3 (163 atoms): 641 s on 16 vCPUs (AMD EPYC).", "r²SCAN+rVV10 potentials and edges of a bulk crystal in our DFT code, 2 runs (3 to 14 atoms): 7 to 9 s each on 16 vCPUs (AMD EPYC, Intel Xeon).", "HSE06 band edges of a bulk crystal in our DFT code, 2 runs (3 to 14 atoms): 5 to 12 s each on 16 vCPUs (AMD EPYC, Intel Xeon).", "r²SCAN+rVV10 relaxation of a slab in our DFT code, 3 runs (72 to 163 atoms): 75 to 779 s each on 16 vCPUs (AMD EPYC).", "r²SCAN+rVV10 single point of a slab in our DFT code, 3 runs (72 to 163 atoms): 41 to 155 s each on 16 vCPUs (AMD EPYC, Intel Xeon)."]}